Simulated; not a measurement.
{"series": "Cu at the Σ3 (112)[1-10] symmetric tilt boundary of bcc metals", "what_changes": "the host", "about": "These values are gathered from the members' own records, and the series may have further members that aren't given here. A pair of members is compared in the methods that have both. The methods disagree on it if two put it in opposite orders, each by more than any stated margin, and it's otherwise too close to tell if one is within that margin. Signs are counted likewise. A percentage is null where the mean size is within the margin. Agreement between methods doesn't show that they're right.", "quantities": [{"quantity": "segregation energy, in eV: the guest's lowest form at the boundary less its lowest in the bulk, so negative where it's bound", "methods_and_checks": ["r²SCAN relaxations, from a learned potential's search, with the other methods as single points on those structures, scaled to their own lattices. They're at 0 K, with one guest in a small periodic cell. In our tests on 14 cases in metals, twice the area moved the lowest segregation energy by 0.04 eV on average (6% of the mean size, and at most 0.20 eV), and the change in the work of separation by 0.05 eV on average (5% of the mean size, and at most 0.39 eV). Harder searches on other potentials found a form over 0.05 eV lower, in the bulk or at the boundary, in none of 40 random cases, and on the faces in 1 of 40. This sort missed its lab check, of segregation energies in metals. Differences between guests' enthalpies in one metal were off by 0.43 eV, or 139% of their measured size. The median of three of our higher-energy boundaries stood for a polycrystal. Ours is the lowest site's energy at 0 K, while a measurement is made hot, and averages over many sites."], "members": [{"member": "Mo", "r²SCAN": -0.32, "PBEsol": -0.29, "RPBE": -0.28}, {"member": "Ta", "r²SCAN": -0.07, "PBEsol": -0.06, "RPBE": -0.07}, {"member": "W", "r²SCAN": -0.45, "PBEsol": -0.38, "RPBE": -0.37}], "agreement": {"margin": 0.05, "all methods": {"on_each_member's_sign": {"agree": 3, "disagree": 0}, "on_each_pair's_order": {"agree": 3, "disagree": 0}}, "PBEsol against r²SCAN": {"on_each_member's_sign": {"agree": 3, "disagree": 0}, "on_each_pair's_order": {"agree": 3, "disagree": 0}, "mean_difference": 0.0367, "mean_absolute_difference_as_percent_of_the_mean_size": 13.1, "mean_absolute_difference_in_changes_between_members_as_percent_of_their_mean_size": 15.8}, "RPBE against r²SCAN": {"on_each_member's_sign": {"agree": 3, "disagree": 0}, "on_each_pair's_order": {"agree": 3, "disagree": 0}, "mean_difference": 0.04, "mean_absolute_difference_as_percent_of_the_mean_size": 14.3, "mean_absolute_difference_in_changes_between_members_as_percent_of_their_mean_size": 21.1}}}, {"quantity": "change in the ideal work of separation, in eV for each guest, when the boundary is parted into two free faces, with the guest in its lowest form on or just under either face", "methods_and_checks": ["r²SCAN relaxations, from a learned potential's search, with the other methods as single points on those structures, scaled to their own lattices. They're at 0 K, with one guest in a small periodic cell. In our tests on 14 cases in metals, twice the area moved the lowest segregation energy by 0.04 eV on average (6% of the mean size, and at most 0.20 eV), and the change in the work of separation by 0.05 eV on average (5% of the mean size, and at most 0.39 eV). Harder searches on other potentials found a form over 0.05 eV lower, in the bulk or at the boundary, in none of 40 random cases, and on the faces in 1 of 40. This sort passed its lab check, of the sign of a guest's effect on cohesion in metals. Most of those measurements are loose, and the size of the change is unchecked."], "members": [{"member": "Mo", "r²SCAN": -0.82, "PBEsol": -0.81, "RPBE": -0.91}, {"member": "Ta", "note": "In r²SCAN, on the faces, the cell without the guest is magnetic, which may be an artefact.", "r²SCAN": -1.32, "PBEsol": -1.29, "RPBE": -1.35}, {"member": "W", "r²SCAN": -1.25, "PBEsol": -1.23, "RPBE": -1.32}], "agreement": {"margin": 0.05, "all methods": {"on_each_member's_sign": {"agree": 3, "disagree": 0}, "on_each_pair's_order": {"agree": 2, "disagree": 0, "too_close_to_tell": 1}}, "PBEsol against r²SCAN": {"on_each_member's_sign": {"agree": 3, "disagree": 0}, "on_each_pair's_order": {"agree": 3, "disagree": 0}, "mean_difference": 0.02, "mean_absolute_difference_as_percent_of_the_mean_size": 1.8, "mean_absolute_difference_in_changes_between_members_as_percent_of_their_mean_size": 4.0}, "RPBE against r²SCAN": {"on_each_member's_sign": {"agree": 3, "disagree": 0}, "on_each_pair's_order": {"agree": 2, "disagree": 0, "too_close_to_tell": 1}, "mean_difference": -0.0633, "mean_absolute_difference_as_percent_of_the_mean_size": 5.6, "mean_absolute_difference_in_changes_between_members_as_percent_of_their_mean_size": 12.0}}}]}